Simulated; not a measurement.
{"series": "Single impacts of an atom at 5 eV on a monolayer of WS₂, along the normal, aimed at a point 0.1 Å from the highest W atom", "what_changes": "the projectile", "about": "These values are gathered from the members' own records, and the series may have further members that aren't given here. A pair of members is compared in the methods that have both. The methods disagree on it if two put it in opposite orders, each by more than any stated margin, and it's otherwise too close to tell if one is within that margin. Signs are counted likewise. A percentage is null where the mean size is within the margin. Agreement between methods doesn't show that they're right.", "quantities": [{"quantity": "the share of its energy that the projectile takes away, in %", "methods_and_checks": ["Each value is from one trajectory of a neutral atom into a slab at rest, by Born–Oppenheimer dynamics in VASP in the functional that is named. It hasn't been checked against measurements. The periodic cells are small, which can change what leaves and the damage. Such cells were tested against much larger ones with Ar, on a learned potential. Where either cell lost an atom off its top, both lost as many in about 70%. The counts of broken bonds differed by 28% of their mean. Bonds are judged by distance."], "members": [{"member": "H", "note": "In r²SCAN: The H is reflected, and keeps 4.52 eV (90.3% of its energy). Nothing else leaves within 87 fs. No bond is left broken or new. Its own record lists a doubt.", "r²SCAN": 90.3}, {"member": "F", "note": "In r²SCAN: The F stays, and once relaxed lies 1.8 Å above the host's top, bonded to 1 S (1.90 Å). Nothing leaves within 702 fs. Once relaxed, the slab's remaining atoms are within 0.1 Å of their places, and no bond between them is broken or new. Its own record lists a doubt.", "r²SCAN": 0.0}, {"member": "Cl", "note": "In r²SCAN: The Cl is reflected, and keeps 1.91 eV (38.2% of its energy). Nothing else leaves within 207 fs. No bond is left broken or new.", "r²SCAN": 38.2}]}, {"quantity": "the projectile's greatest depth beneath the host's highest atom, in Å", "methods_and_checks": ["Each value is from one trajectory of a neutral atom into a slab at rest, by Born–Oppenheimer dynamics in VASP in the functional that is named. It hasn't been checked against measurements."], "members": [{"member": "H", "note": "Its own record lists a doubt.", "r²SCAN": 0.41}, {"member": "F", "note": "Its own record lists a doubt.", "r²SCAN": -0.32}, {"member": "Cl", "r²SCAN": -1.14}]}, {"quantity": "the greatest kinetic energy of any of the slab's atoms, in eV", "methods_and_checks": ["Each value is from one trajectory of a neutral atom into a slab at rest, by Born–Oppenheimer dynamics in VASP in the functional that is named. It hasn't been checked against measurements."], "members": [{"member": "H", "note": "Its own record lists a doubt.", "r²SCAN": 0.11}, {"member": "F", "note": "Its own record lists a doubt.", "r²SCAN": 2.43}, {"member": "Cl", "r²SCAN": 0.7}]}, {"quantity": "the potential energy at the step with the greatest force on the projectile, in eV", "methods_and_checks": ["Single points in VASP on structures from one r²SCAN trajectory for each member, counted from the slab at rest and the projectile far away. All the methods share those structures, and what an impact leaves is partly chance, so their agreement doesn't make a jump between members a trend. No such energy has been checked against a measurement."], "members": [{"member": "H", "note": "Its own record lists a doubt.", "r²SCAN": 4.95, "r²SCAN+rVV10": 4.92, "PBEsol": 4.74, "RPBE": 5.22}, {"member": "F", "note": "Its own record lists a doubt.", "r²SCAN": 3.54, "r²SCAN+rVV10": 3.45, "PBEsol": 2.76, "RPBE": 3.75}, {"member": "Cl", "r²SCAN": 3.57, "r²SCAN+rVV10": 3.39, "PBEsol": 2.66, "RPBE": 3.84}], "agreement": {"margin": 0.2, "all methods": {"on_each_member's_sign": {"agree": 3, "disagree": 0}, "on_each_pair's_order": {"agree": 2, "disagree": 0, "too_close_to_tell": 1}}, "r²SCAN+rVV10 against r²SCAN": {"on_each_member's_sign": {"agree": 3, "disagree": 0}, "on_each_pair's_order": {"agree": 2, "disagree": 0, "too_close_to_tell": 1}, "mean_difference": -0.1, "mean_absolute_difference_as_percent_of_the_mean_size": 2.5, "mean_absolute_difference_in_changes_between_members_as_percent_of_their_mean_size": 10.6}, "PBEsol against r²SCAN": {"on_each_member's_sign": {"agree": 3, "disagree": 0}, "on_each_pair's_order": {"agree": 2, "disagree": 0, "too_close_to_tell": 1}, "mean_difference": -0.633, "mean_absolute_difference_as_percent_of_the_mean_size": 15.8, "mean_absolute_difference_in_changes_between_members_as_percent_of_their_mean_size": 49.6}, "RPBE against r²SCAN": {"on_each_member's_sign": {"agree": 3, "disagree": 0}, "on_each_pair's_order": {"agree": 2, "disagree": 0, "too_close_to_tell": 1}, "mean_difference": 0.25, "mean_absolute_difference_as_percent_of_the_mean_size": 6.2, "mean_absolute_difference_in_changes_between_members_as_percent_of_their_mean_size": 4.3}}}]}